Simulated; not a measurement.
{"formula": "Ba3PuSe7", "space_group": "Imm2", "property": "effective masses", "method": {"name": "r²SCAN+rVV10 without spin–orbit coupling or phonons, as the bare bands' conductivity masses, averaged over each edge's carriers at 300 K", "program": "The DFT code and BoltzTraP2 26.3.1", "known_error": "We have no test on magnets or on bands as narrow as its electrons', whose masses depend strongly on the functional, and whose real carriers often hop as small polarons."}, "notes": ["A carrier's mass is the harmonic mean over directions.", "The distance to the next band is the least at one k-point, among the states within 0.1 eV of the edge.", "The masses are averaged over magnetic domains.", "A density-of-states mass is that of one band with both spins which would hold as many carriers.", "The moments are held in their order, which a real crystal may have lost at 300 K. Another order, even of nearly the same energy, can halve or double a heavy mass.", "In reality an actinide's 5f bands are much changed by spin–orbit coupling and by correlation, which are left out, so the figures for any edge that is made of them are only a rough guide.", "Coordinates of k are in the reciprocal axes of the conventional cell.", "The remaining notes are on the crystal's structure and ground state.", "A partly filled 5f shell has several states in r²SCAN, and a calculation can end in one that is up to 0.1 eV per atom above the lowest, with another gap and another ranking of the magnetic orders.", "r²SCAN puts the filled 5f levels of plutonium too high and the empty ones too low, so the real gap may be much wider than r²SCAN's.", "r²SCAN+rVV10 can choose the wrong magnetic order, or give one to a crystal that really has none."], "caution": "Some of these results are doubtful; see the notes after them.", "structure": {"cell": {"a": 5.758, "b": 12.382, "c": 9.454}, "sites": [["Ba", "2a", 0, 0, 0], ["Ba", "4d", 0, 0.2592, 0.29], ["Pu", "2b", 0, 0.5, 0.9099], ["Se", "2a", 0, 0, 0.3566], ["Se", "4c", 0.294, 0, 0.6956], ["Se", "4d", 0, 0.2687, 0.9455], ["Se", "4d", 0, 0.4041, 0.618]], "relaxed_in": "r²SCAN+rVV10", "starting_structure": "a guess, made by putting other elements into another crystal's structure, and relaxing or resizing it with learned potentials"}, "values": {"electron_mass_mₑ": 14, "electron_masses_by_direction_mₑ": {"along a": 7.2, "along b": 23, "along c": 35}, "electron_density_of_states_mass_mₑ": 9.5, "effective_density_of_conduction_states_at_300_K_per_cm3": 7.4e+20, "conduction_bottom_at": "near k = (0.5, 0.44, 0.5)", "distance_to_the_next_conduction_band_of_its_spin_eV": 0.02, "distance_to_the_conduction_bottom_of_the_other_spin_eV": 0.47, "hole_mass_mₑ": 1.2, "hole_masses_by_direction_mₑ": {"along b": 0.61, "along a": 1.8, "along c": 3.6}, "hole_density_of_states_mass_mₑ": 0.88, "effective_density_of_valence_states_at_300_K_per_cm3": 2.1e+19, "valence_top_at": "Γ", "distance_to_the_next_valence_band_of_its_spin_eV": 0.1, "distance_to_the_valence_top_of_the_other_spin_eV": 0.18}, "ground_state": {"method": "r²SCAN+rVV10", "program": "dft", "energy_above_hull_meV_per_atom": 7, "magnetic_order": "ferromagnetic", "kind_of_order_is_decided_in_this_method": false}, "notes_on_the_results": {"notes": ["The gap of these bands, 0.59 eV, is well under HSE06's, 1.14, so their edges may be other states than the real ones, or have other shapes.", "The remaining notes are on the crystal's structure and ground state.", "The ground state's moments on plutonium are the spins alone, without the orbital moments that spin–orbit coupling brings. The real moments on plutonium, and their order, may be quite different, or they may vanish.", "The magnetic order is undecided, since an order that lay near or below parallel spins in rougher runs has no final run on this structure.", "A distortion to a lower symmetry strains the crystal by up to 0.5% and shifts atoms by up to 0.06 Å, which is averaged out in the structure that is given."]}, "run_times": {"this_property": ["r²SCAN+rVV10 single point with band energies, 6 runs (11 atoms, 144 k-points, spin-polarised): from 3.2 min (bands at 1 k-point) to 7.0 min (bands at 320 k-points) on 16 vCPUs (Intel Xeon), summing to 32 min.", "BoltzTraP2, band interpolation and Boltzmann transport (11 atoms, 11 bands, 553 irreducible k-points): 8 s on 4 vCPUs (AMD EPYC).", "Together these used 8.4 vCPU-hours."]}}